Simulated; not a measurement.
{"material": "P2₁/c CaTiSiO₅(100) on Immm K₂PtS₂(001)", "family": "junctions of semiconductors and insulators", "design": {"substrate": "K2PtS2", "film": "CaTiSiO5", "fit": 1}, "method": "One abrupt interface between two stoichiometric slabs in vacuum, at 0 K, with the film strained to the substrate. Indices are on the axes of each space group's standard setting. Each crystal was relaxed beforehand in r²SCAN+rVV10 in VASP. The learned potential PET-MAD ranked its faces and endings, and with D3 chose the arrangement, and but for magnetic metals and some other magnets set the film's thinning and inner displacements and each slab's far face, which DFT holds as they are. r²SCAN+rVV10 in our DFT code (PAW, 480 eV, dipole correction) relaxed up to 6 Å on each side of the interface, and the same atoms of each slab alone, for up to three pairs of endings. The values are those of the pair with the highest work of separation less the cost of its two cuts, which is the potential's less what the bare slabs gain in DFT. Band edges are those of the unstrained bulk crystals in HSE06, plus any spin–orbit shift from r²SCAN in VASP, lined up by the atoms' potentials in each slab's middle, and followed to the interface along any field there.", "check_against_measurements": {"summary": "The valence offsets were compared with published measurements on 103 pairs, whatever face was measured, and the conduction offsets on 40, many of them derived from measured gaps. They were 0.91 and 0.93 eV off (root mean square). Half of the valence offsets were within 0.38 eV, but 19 missed by over 1 eV, and the worst by 3.9 eV. Sorted afterwards, those with a face that is said to be made neutral by a partly filled plane, or with a warning of a field, did no better than predicting no change, and those with a gap of over 6 eV were about 1.2 eV off. The work and the dipole are unchecked. About a fifth of the library was added after this comparison: most of its magnets, ordered alloys and semimetals, every crystal of over 24 atoms, and those with Pr, Nd or a noble gas.", "properties": {"valence offset": {"bar": "missed, with a mean error in a change of 0.92 eV, against a bar of 0.35 and 1.76 for predicting no change", "least_change_taken_as_resolved": "0.95 eV"}, "conduction offset": {"bar": "missed, with a mean error in a change of 0.70 eV, against a bar of 0.35 and 1.42 for predicting no change", "least_change_taken_as_resolved": "0.95 eV"}}}, "known_limit": "Our DFT code often warns that a k-mesh, which is shifted off Γ, lacks the crystal's symmetry. For 107 bulk crystals with that warning, the HSE06 gaps were within 0.1 eV of VASP's. Its effect on the slabs is untested.", "warnings": ["Only those faces of CaTiSiO₅ that have small cells were tried, so it may have one of lower energy.", "Nothing tests how far the two crystals would react in time, or whether this interface could be grown. Other faces, endings or oxygen contents can give very different values."], "caution": "Some of these results are doubtful; see the notes after them.", "substrate": {"formula": "K2PtS2", "space_group": "Immm", "lattice_lengths_A": [3.61, 7.057, 9.307], "face": "(001)", "cells_in_the_ending": 1, "outer_planes_before_relaxing": "K, PtS₂ at 1.8 Å", "on_the_relaxed_bare_face": "each element's outermost atom lies at a depth of 0.0 Å for K, 1.5 Å for Pt and 1.5 Å for S", "hse06_gap_eV": 2.4, "r2scan_rvv10_gap_without_spin_orbit_coupling_eV": 1.49, "spin_orbit_coupling_included": true, "bare_ionisation_energy_eV": 2.68, "bare_electron_affinity_eV": 0.27}, "film": {"formula": "CaTiSiO5", "space_group": "P2_1/c", "lattice_lengths_A": [6.542, 8.702, 7.012], "face": "(100)", "cells_in_the_ending": 1, "outer_planes_before_relaxing": "O₂, O₂ at 0.5 Å, Ca₂Ti₂Si₂O₂ at 1.1 Å, O₂ at 1.7 Å", "on_the_relaxed_bare_face": "each element's outermost atom lies at a depth of 0.0 Å for O, 0.7 Å for Ca, 0.9 Å for Si and 1.0 Å for Ti", "note": "The lattice lengths are the unstrained crystal's, and the bare levels the strained film's.", "hse06_gap_eV": 4.74, "r2scan_rvv10_gap_without_spin_orbit_coupling_eV": 3.5, "spin_orbit_coupling_included": false, "bare_ionisation_energy_eV": 8.16, "bare_electron_affinity_eV": 3.42}, "fit": "2 cells of CaTiSiO₅(100) on 5 of K₂PtS₂(001), with [001] along [010], in 127.4 Å² and 381 atoms; the film is strained by +3.7% and +0.7% in the plane and −1.1% along its normal", "values": {"valence_offset_eV": -3.62, "conduction_offset_eV": -1.28, "work_of_separation_J_per_m2": 0.39, "shortest_distance_across_A": 2.65, "interface_dipole_eV": 1.87, "alignment": "staggered (type II), with the lower conduction edge in CaTiSiO₅ and the higher valence edge in K₂PtS₂"}, "standard_errors": {"valence_offset_eV": 0.01, "conduction_offset_eV": 0.01, "interface_dipole_eV": 0.01}, "definitions": {"valence_offset_eV": "The film's valence edge less the substrate's.", "conduction_offset_eV": "The film's conduction edge less the substrate's.", "work_of_separation_J_per_m2": "The energy to part the interface into two relaxed slabs, with the film still strained.", "shortest_distance_across_A": "The shortest distance between an atom of the substrate and one of the film.", "interface_dipole_eV": "How far joining raises the film's levels against the substrate's, from where a common vacuum level puts them.", "standard_errors": "Rough allowances for tied endings, a field in a slab, charge in r²SCAN's bands or a semimetal's gap on the k-mesh. They aren't statistical, and leave out the method's own error."}, "search": ["the learned potential PET-MAD, with D3's dispersion, relaxed 32 placings of 2 pairs of endings, and has a work of separation of 0.58 J/m² for this one", "K₂PtS₂ ends, before relaxing and in one cell of its face, in K, PtS₂ at 1.8 Å", "CaTiSiO₅ ends, before relaxing and in one cell of its face, in O₂, O₂ at 0.5 Å, Ca₂Ti₂Si₂O₂ at 1.1 Å, O₂ at 1.7 Å"], "other_endings": ["in the same DFT with CaTiSiO₅ ending in another arrangement of the same planes, which ranks 0.00 J/m² behind: valence offset −3.64 eV, conduction offset −1.30 eV, dipole +1.86 eV and work of separation 0.39 J/m², with a bare ionisation energy of 8.17 eV for CaTiSiO₅ and O–K nearest across (its joined cell's furthest atom, of Ca, moved 0.48 Å; less sure, for a field in a slab)", "another pair of endings ties with the first, in this ranking or in the potential's alone, so its values could have come first"], "bonding": "shortest distance across 2.65 Å (O–K, the film's atom first); contacts within 1.17 times their covalent radii and 0.7 Å of both atoms' shortest: O–K 8.6 per nm² at 2.65–3.09 Å, Si–K 1.6 per nm² at 3.27–3.37 Å, Ca–K 1.6 per nm² at 3.29–3.58 Å, Ti–K 0.8 per nm² at 3.32 Å", "structure": {"cell_A": [[0.0, 7.057, 0.0], [-18.051, 0.0, 0.0], [0.0, 0.0, 60.48]], "symbols": "K Pt S S K K Pt S S K K Pt S S K K Pt S S K K Pt S S K K Pt S S K K Pt S S K K Pt S S K K Pt S S K K Pt S S K K Pt S S K K Pt S S K K Pt S S K K Pt S S K K Pt S S K K Pt S S K K Pt S S K K Pt S S K K Pt S S K K Pt S S K K Pt S S K K Pt S S K K Pt S S K K Pt S S K K Pt S S K O O O O O O Ca Ca Ti Ti Si Si O O O O O O O O Si Si Ti Ti Ca Ca O O O O O O O O O O O O Ca Ca Ti Ti Si Si O O O O O O O O Si Si Ca Ca Ti Ti O O O O O O O O O O O O Ca Ca Ti Ti Si Si O O O O O O O O Si Si Ca Ca Ti Ti O O O O O O O O O O O O Ca Ca Ti Ti Si Si O O O O O O O O Si Si Ca Ca Ti Ti O O O O O O O O O O O O Ca Ca Ti Ti Si Si O O O O O O O O Si Si Ti Ti Ca Ca O O O O O O O O O O O O Ca Ca Ti Ti Si Si O O O O O O O O Si Si Ca Ca Ti Ti O O O O O O O O O O O O Ca Ca Ti Ti Si Si O O O O O O O O Si Si Ca Ca Ti Ti O O O O O O O O O O O O Ca Ca Ti Ti Si Si O O O O O O O O Si Si Ca Ca Ti Ti O O O O O O", "substrate_atoms": 125, "positions_from_the_learned_potential_A": [[-12.63, 3.53, 6.97], [-12.64, 0.0, 8.49], [-10.83, 1.53, 8.5], [-10.83, 5.53, 8.5], [-12.64, 3.53, 10.39], [-10.83, 0.0, 11.38], [-10.83, 3.53, 13.2], [-12.64, 5.06, 13.2], [-12.64, 1.99, 13.2], [-10.83, 0.0, 14.99], [-12.64, 3.53, 16.06], [-12.64, 0.0, 17.86], [-10.83, 1.54, 17.86], [-10.83, 5.52, 17.86], [-12.64, 3.53, 19.65], [-10.83, 0.0, 20.72], [-10.83, 3.53, 22.51], [-12.64, 5.06, 22.51], [-12.64, 1.99, 22.51], [-10.83, 7.03, 24.36], [-12.64, 3.53, 25.43], [-12.64, 7.03, 27.22], [-14.44, 1.51, 27.28], [-14.44, 5.51, 27.18], [-12.6, 3.49, 28.94], [-9.02, 3.53, 6.97], [-9.03, 0.0, 8.49], [-7.22, 1.53, 8.5], [-7.22, 5.53, 8.5], [-9.03, 3.53, 10.39], [-7.22, 0.0, 11.38], [-7.22, 3.53, 13.2], [-9.03, 5.06, 13.2], [-9.03, 1.99, 13.2], [-7.22, 0.0, 14.99], [-9.03, 3.53, 16.06], [-9.03, 0.0, 17.86], [-7.22, 1.54, 17.86], [-7.22, 5.52, 17.86], [-9.03, 3.53, 19.65], [-7.22, 0.0, 20.72], [-7.22, 3.53, 22.51], [-9.03, 5.06, 22.51], [-9.03, 1.99, 22.51], [-7.22, 0.0, 24.38], [-9.02, 3.54, 25.41], [-9.03, 0.01, 27.21], [-10.85, 1.51, 27.09], [-10.82, 5.52, 27.26], [-9.07, 3.29, 28.88], [-5.41, 3.53, 6.97], [-5.42, 0.0, 8.49], [-3.61, 1.53, 8.5], [-3.61, 5.53, 8.5], [-5.42, 3.53, 10.39], [-3.61, 0.0, 11.38], [-3.61, 3.53, 13.2], [-5.42, 5.06, 13.2], [-5.42, 1.99, 13.2], [-3.61, 0.0, 14.99], [-5.42, 3.53, 16.06], [-5.42, 0.0, 17.86], [-3.61, 1.54, 17.86], [-3.61, 5.52, 17.86], [-5.42, 3.53, 19.65], [-3.61, 0.0, 20.72], [-3.61, 3.53, 22.51], [-5.42, 5.06, 22.51], [-5.42, 1.99, 22.51], [-3.61, 0.03, 24.3], [-5.44, 3.54, 25.38], [-5.42, 7.06, 27.18], [-7.21, 1.54, 27.2], [-7.25, 5.54, 27.26], [-5.3, 3.76, 28.78], [-1.8, 3.53, 6.97], [-1.81, 0.0, 8.49], [-0.0, 1.53, 8.5], [-0.0, 5.53, 8.5], [-1.81, 3.53, 10.39], [-18.05, 0.0, 11.38], [-0.0, 3.53, 13.2], [-1.81, 5.06, 13.2], [-1.81, 1.99, 13.2], [-0.0, 0.0, 14.99], [-1.81, 3.53, 16.06], [-1.81, 0.0, 17.86], [-0.0, 1.54, 17.86], [-0.0, 5.52, 17.86], [-1.81, 3.53, 19.65], [-0.0, 0.0, 20.72], [-0.0, 3.53, 22.51], [-1.81, 5.06, 22.51], [-1.81, 1.99, 22.51], [-0.0, 7.06, 24.36], [-1.79, 3.52, 25.37], [-1.81, 0.03, 27.13], [-3.64, 1.54, 27.14], [-3.6, 5.56, 27.0], [-1.95, 3.48, 28.76], [-16.24, 3.53, 6.97], [-16.25, 0.0, 8.49], [-14.44, 1.53, 8.5], [-14.44, 5.53, 8.5], [-16.25, 3.53, 10.39], [-14.44, 0.0, 11.38], [-14.44, 3.53, 13.2], [-16.25, 5.06, 13.2], [-16.25, 1.99, 13.2], [-14.44, 0.0, 14.99], [-16.25, 3.53, 16.06], [-16.25, 0.0, 17.86], [-14.44, 1.54, 17.86], [-14.44, 5.52, 17.86], [-16.25, 3.53, 19.65], [-14.44, 0.0, 20.72], [-14.44, 3.53, 22.51], [-16.25, 5.06, 22.51], [-16.25, 1.99, 22.51], [-14.44, 0.01, 24.39], [-16.24, 3.52, 25.39], [-16.25, 7.04, 27.24], [-18.04, 1.54, 27.2], [-0.02, 5.54, 27.17], [-16.21, 3.62, 28.79], [-6.78, 2.4, 53.51], [-8.15, 5.92, 53.51], [-0.99, 1.04, 53.09], [-4.91, 4.57, 53.09], [-2.39, 3.38, 52.99], [-3.51, 6.91, 52.98], [-6.12, 0.02, 52.79], [-8.81, 3.55, 52.79], [-2.73, 1.54, 52.51], [-3.18, 5.06, 52.51], [-5.78, 3.24, 52.58], [-9.15, 6.76, 52.58], [-1.25, 5.68, 51.99], [-4.66, 2.16, 52.0], [-6.8, 3.9, 51.45], [-8.12, 0.37, 51.45], [-3.58, 4.89, 50.72], [-2.33, 1.37, 50.72], [-9.37, 3.21, 50.3], [-5.55, 6.74, 50.29], [-4.64, 5.55, 49.62], [-1.26, 2.02, 49.63], [-7.44, 0.28, 49.67], [-7.48, 3.81, 49.67], [-4.53, 2.01, 49.64], [-1.37, 5.53, 49.64], [-8.1, 5.5, 49.61], [-6.82, 1.98, 49.62], [-9.36, 0.81, 49.03], [-5.56, 4.34, 49.02], [-3.55, 6.14, 48.56], [-2.34, 2.62, 48.56], [-6.87, 0.02, 47.78], [-8.08, 3.53, 47.78], [-1.04, 5.39, 47.28], [-4.85, 1.85, 47.3], [-2.31, 0.66, 46.69], [-3.58, 4.18, 46.68], [-5.92, 4.2, 46.68], [-9.01, 0.72, 46.7], [-2.93, 6.02, 46.69], [-2.98, 2.48, 46.69], [-5.82, 0.66, 46.69], [-9.11, 4.19, 46.68], [-1.06, 3.0, 46.07], [-4.86, 6.53, 46.08], [-6.86, 1.31, 45.59], [-8.06, 4.83, 45.59], [-3.57, 2.21, 44.82], [-2.36, 5.75, 44.82], [-9.36, 0.52, 44.33], [-5.56, 4.06, 44.32], [-4.6, 2.86, 43.72], [-1.31, 6.39, 43.73], [-4.5, 6.41, 43.73], [-1.41, 2.84, 43.71], [-7.48, 4.59, 43.72], [-7.46, 1.06, 43.72], [-8.1, 2.87, 43.72], [-6.83, 6.4, 43.72], [-9.38, 5.19, 43.12], [-5.57, 1.67, 43.11], [-3.55, 3.5, 42.63], [-2.34, 7.04, 42.63], [-6.87, 4.44, 41.85], [-8.08, 0.9, 41.85], [-1.04, 2.75, 41.35], [-4.85, 6.27, 41.37], [-2.31, 5.08, 40.76], [-3.58, 1.54, 40.75], [-5.92, 1.56, 40.75], [-9.01, 5.13, 40.76], [-2.93, 3.38, 40.76], [-2.98, 6.9, 40.76], [-5.82, 5.08, 40.76], [-9.11, 1.56, 40.75], [-1.06, 0.37, 40.14], [-4.86, 3.89, 40.15], [-6.86, 5.73, 39.66], [-8.06, 2.19, 39.66], [-3.57, 6.63, 38.88], [-2.36, 3.11, 38.88], [-9.36, 4.94, 38.4], [-5.56, 1.42, 38.39], [-4.6, 0.22, 37.79], [-1.31, 3.75, 37.8], [-4.5, 3.78, 37.8], [-1.41, 0.2, 37.78], [-7.48, 1.96, 37.79], [-7.46, 5.48, 37.79], [-8.1, 0.23, 37.79], [-6.83, 3.76, 37.79], [-9.38, 2.56, 37.19], [-5.57, 6.09, 37.18], [-3.55, 0.86, 36.7], [-2.34, 4.41, 36.7], [-6.87, 1.75, 35.87], [-8.1, 5.27, 35.87], [-1.05, 0.08, 35.4], [-4.83, 3.57, 35.48], [-2.31, 2.43, 34.82], [-3.6, 5.96, 34.86], [-5.89, 5.9, 34.82], [-9.02, 2.52, 34.92], [-2.98, 0.59, 34.82], [-2.96, 4.11, 34.87], [-5.77, 2.38, 34.87], [-9.14, 5.92, 34.81], [-1.04, 4.72, 34.18], [-4.88, 1.21, 34.15], [-6.79, 3.16, 33.79], [-8.03, 6.49, 33.68], [-3.63, 4.05, 33.06], [-2.37, 0.47, 32.96], [-9.06, 2.2, 32.62], [-5.67, 5.8, 32.32], [-4.6, 4.62, 31.85], [-1.3, 1.16, 31.9], [-4.4, 1.01, 31.71], [-1.59, 4.5, 31.88], [-7.66, 6.44, 31.89], [-7.3, 2.89, 32.06], [-8.02, 4.51, 31.42], [-6.91, 1.05, 31.48], [-9.42, 6.94, 31.38], [-5.49, 3.27, 31.39], [-3.56, 5.14, 30.76], [-2.23, 2.06, 30.95], [-15.81, 2.4, 53.51], [-17.18, 5.92, 53.51], [-10.02, 1.04, 53.09], [-13.94, 4.57, 53.09], [-11.42, 3.38, 52.99], [-12.54, 6.91, 52.98], [-15.14, 0.02, 52.79], [-17.84, 3.55, 52.79], [-11.75, 1.54, 52.51], [-12.2, 5.06, 52.51], [-14.81, 3.24, 52.58], [-0.13, 6.76, 52.58], [-10.27, 5.68, 51.99], [-13.68, 2.16, 52.0], [-15.83, 3.9, 51.45], [-17.15, 0.37, 51.45], [-12.61, 4.89, 50.72], [-11.35, 1.37, 50.72], [-0.35, 3.21, 50.3], [-14.57, 6.74, 50.29], [-13.67, 5.55, 49.62], [-10.28, 2.02, 49.63], [-16.47, 0.28, 49.67], [-16.51, 3.81, 49.67], [-13.55, 2.01, 49.64], [-10.4, 5.53, 49.64], [-17.13, 5.5, 49.61], [-15.85, 1.98, 49.62], [-0.34, 0.81, 49.03], [-14.59, 4.34, 49.02], [-12.57, 6.14, 48.56], [-11.36, 2.62, 48.56], [-15.89, 0.02, 47.78], [-17.11, 3.53, 47.78], [-10.07, 5.39, 47.28], [-13.88, 1.85, 47.3], [-11.33, 0.66, 46.69], [-12.61, 4.18, 46.68], [-14.94, 4.2, 46.68], [-18.03, 0.72, 46.7], [-11.95, 6.02, 46.69], [-12.0, 2.48, 46.69], [-14.84, 0.66, 46.69], [-0.09, 4.19, 46.68], [-10.08, 3.0, 46.07], [-13.88, 6.53, 46.08], [-15.88, 1.31, 45.59], [-17.08, 4.83, 45.59], [-12.59, 2.21, 44.82], [-11.39, 5.75, 44.82], [-0.34, 0.52, 44.33], [-14.58, 4.06, 44.32], [-13.62, 2.86, 43.72], [-10.33, 6.39, 43.73], [-13.53, 6.41, 43.73], [-10.43, 2.84, 43.71], [-16.5, 4.59, 43.72], [-16.48, 1.06, 43.72], [-17.12, 2.87, 43.72], [-15.86, 6.4, 43.72], [-0.35, 5.19, 43.12], [-14.59, 1.67, 43.11], [-12.57, 3.5, 42.63], [-11.36, 7.04, 42.63], [-15.89, 4.44, 41.85], [-17.11, 0.9, 41.85], [-10.07, 2.75, 41.35], [-13.88, 6.27, 41.37], [-11.33, 5.08, 40.76], [-12.61, 1.54, 40.75], [-14.94, 1.56, 40.75], [-18.03, 5.13, 40.76], [-11.95, 3.38, 40.76], [-12.0, 6.9, 40.76], [-14.84, 5.08, 40.76], [-0.09, 1.56, 40.75], [-10.08, 0.37, 40.14], [-13.88, 3.89, 40.15], [-15.88, 5.73, 39.66], [-17.08, 2.19, 39.66], [-12.59, 6.63, 38.88], [-11.39, 3.11, 38.88], [-0.34, 4.94, 38.4], [-14.58, 1.42, 38.39], [-13.62, 0.22, 37.79], [-10.33, 3.75, 37.8], [-13.53, 3.78, 37.8], [-10.43, 0.2, 37.78], [-16.5, 1.96, 37.79], [-16.48, 5.48, 37.79], [-17.12, 0.23, 37.79], [-15.86, 3.76, 37.79], [-0.35, 2.56, 37.19], [-14.59, 6.09, 37.18], [-12.57, 0.86, 36.7], [-11.36, 4.41, 36.7], [-15.89, 1.74, 35.87], [-17.09, 5.28, 35.88], [-10.06, 0.11, 35.34], [-13.87, 3.6, 35.45], [-11.33, 2.46, 34.84], [-12.6, 6.0, 34.78], [-14.93, 5.98, 34.86], [-0.03, 2.42, 34.9], [-11.98, 0.64, 34.8], [-11.99, 4.14, 34.84], [-14.79, 2.38, 34.86], [-0.13, 5.9, 34.84], [-10.09, 4.76, 34.13], [-13.9, 1.2, 34.15], [-15.85, 3.08, 33.76], [-17.13, 6.53, 33.71], [-12.67, 4.0, 33.02], [-11.42, 0.64, 32.86], [-0.14, 2.2, 32.52], [-14.8, 5.76, 32.46], [-13.71, 4.63, 31.9], [-10.25, 1.28, 31.87], [-13.5, 0.67, 31.73], [-10.64, 4.65, 31.81], [-16.75, 6.4, 31.93], [-16.34, 2.84, 32.03], [-17.08, 4.5, 31.43], [-15.96, 1.01, 31.49], [-0.44, 6.88, 31.38], [-14.57, 3.34, 31.3], [-12.72, 5.45, 30.92], [-10.92, 2.32, 30.85]], "relaxed_positions_A": [[-12.63, 3.53, 6.97], [-12.64, 0.0, 8.49], [-10.83, 1.53, 8.5], [-10.83, 5.53, 8.5], [-12.64, 3.53, 10.39], [-10.83, 0.0, 11.38], [-10.83, 3.53, 13.2], [-12.64, 5.06, 13.2], [-12.64, 1.99, 13.2], [-10.83, 0.0, 14.99], [-12.64, 3.53, 16.06], [-12.64, 0.0, 17.86], [-10.83, 1.54, 17.86], [-10.83, 5.52, 17.86], [-12.64, 3.53, 19.65], [-10.83, 0.0, 20.72], [-10.83, 3.53, 22.51], [-12.64, 5.06, 22.51], [-12.64, 1.99, 22.51], [-10.83, 7.03, 24.31], [-12.64, 3.54, 25.38], [-12.64, 7.04, 27.21], [-14.44, 1.51, 27.26], [-14.44, 5.53, 27.21], [-12.6, 3.5, 28.92], [-9.02, 3.53, 6.97], [-9.03, 0.0, 8.49], [-7.22, 1.53, 8.5], [-7.22, 5.53, 8.5], [-9.03, 3.53, 10.39], [-7.22, 0.0, 11.38], [-7.22, 3.53, 13.2], [-9.03, 5.06, 13.2], [-9.03, 1.99, 13.2], [-7.22, 0.0, 14.99], [-9.03, 3.53, 16.06], [-9.03, 0.0, 17.86], [-7.22, 1.54, 17.86], [-7.22, 5.52, 17.86], [-9.03, 3.53, 19.65], [-7.22, 0.0, 20.72], [-7.22, 3.53, 22.51], [-9.03, 5.06, 22.51], [-9.03, 1.99, 22.51], [-7.23, 0.0, 24.34], [-9.03, 3.53, 25.37], [-9.03, 0.01, 27.2], [-10.85, 1.5, 27.08], [-10.82, 5.52, 27.22], [-9.08, 3.3, 28.86], [-5.41, 3.53, 6.97], [-5.42, 0.0, 8.49], [-3.61, 1.53, 8.5], [-3.61, 5.53, 8.5], [-5.42, 3.53, 10.39], [-3.61, 0.0, 11.38], [-3.61, 3.53, 13.2], [-5.42, 5.06, 13.2], [-5.42, 1.99, 13.2], [-3.61, 0.0, 14.99], [-5.42, 3.53, 16.06], [-5.42, 0.0, 17.86], [-3.61, 1.54, 17.86], [-3.61, 5.52, 17.86], [-5.42, 3.53, 19.65], [-3.61, 0.0, 20.72], [-3.61, 3.53, 22.51], [-5.42, 5.06, 22.51], [-5.42, 1.99, 22.51], [-3.61, 0.02, 24.26], [-5.44, 3.53, 25.34], [-5.43, 7.04, 27.17], [-7.21, 1.52, 27.23], [-7.25, 5.54, 27.25], [-5.31, 3.75, 28.77], [-1.8, 3.53, 6.97], [-1.81, 0.0, 8.49], [-0.0, 1.53, 8.5], [-0.0, 5.53, 8.5], [-1.81, 3.53, 10.39], [-18.05, 0.0, 11.38], [0.0, 3.53, 13.2], [-1.81, 5.06, 13.2], [-1.81, 1.99, 13.2], [0.0, 0.0, 14.99], [-1.81, 3.53, 16.06], [-1.81, 0.0, 17.86], [0.0, 1.54, 17.86], [0.0, 5.52, 17.86], [-1.81, 3.53, 19.65], [0.0, 0.0, 20.72], [0.0, 3.53, 22.51], [-1.81, 5.06, 22.51], [-1.81, 1.99, 22.51], [-0.0, 7.06, 24.34], [-1.79, 3.51, 25.33], [-1.81, 0.02, 27.15], [-3.65, 1.52, 27.1], [-3.6, 5.56, 26.98], [-1.98, 3.47, 28.73], [-16.24, 3.53, 6.97], [-16.25, 0.0, 8.49], [-14.44, 1.53, 8.5], [-14.44, 5.53, 8.5], [-16.25, 3.53, 10.39], [-14.44, 0.0, 11.38], [-14.44, 3.53, 13.2], [-16.25, 5.06, 13.2], [-16.25, 1.99, 13.2], [-14.44, 0.0, 14.99], [-16.25, 3.53, 16.06], [-16.25, 0.0, 17.86], [-14.44, 1.54, 17.86], [-14.44, 5.52, 17.86], [-16.25, 3.53, 19.65], [-14.44, 0.0, 20.72], [-14.44, 3.53, 22.51], [-16.25, 5.06, 22.51], [-16.25, 1.99, 22.51], [-14.44, 0.01, 24.35], [-16.25, 3.52, 25.36], [-16.25, 7.05, 27.25], [-18.04, 1.52, 27.25], [-0.03, 5.54, 27.2], [-16.21, 3.63, 28.8], [-6.78, 2.41, 53.51], [-8.15, 5.93, 53.51], [-0.99, 1.04, 53.09], [-4.91, 4.57, 53.1], [-2.39, 3.39, 52.99], [-3.51, 6.91, 52.98], [-6.11, 0.03, 52.8], [-8.81, 3.56, 52.79], [-2.73, 1.54, 52.51], [-3.17, 5.07, 52.51], [-5.78, 3.24, 52.58], [-9.15, 6.77, 52.58], [-1.25, 5.69, 51.99], [-4.65, 2.16, 52.0], [-6.8, 3.91, 51.45], [-8.12, 0.38, 51.45], [-3.58, 4.89, 50.72], [-2.33, 1.38, 50.72], [-9.37, 3.22, 50.3], [-5.55, 6.74, 50.29], [-4.64, 5.55, 49.62], [-1.25, 2.03, 49.63], [-7.44, 0.28, 49.67], [-7.48, 3.81, 49.67], [-4.52, 2.02, 49.65], [-1.37, 5.53, 49.64], [-8.1, 5.51, 49.61], [-6.82, 1.98, 49.62], [-9.36, 0.82, 49.04], [-5.56, 4.35, 49.02], [-3.55, 6.14, 48.56], [-2.34, 2.63, 48.56], [-6.87, 0.03, 47.78], [-8.08, 3.54, 47.78], [-1.04, 5.39, 47.29], [-4.85, 1.86, 47.3], [-2.31, 0.66, 46.69], [-3.58, 4.18, 46.69], [-5.91, 4.2, 46.68], [-9.01, 0.72, 46.7], [-2.93, 6.02, 46.69], [-2.97, 2.49, 46.69], [-5.82, 0.67, 46.69], [-9.11, 4.2, 46.68], [-1.05, 3.01, 46.07], [-4.86, 6.53, 46.09], [-6.85, 1.32, 45.59], [-8.05, 4.83, 45.59], [-3.56, 2.21, 44.82], [-2.36, 5.76, 44.82], [-9.36, 0.53, 44.34], [-5.55, 4.07, 44.32], [-4.6, 2.87, 43.72], [-1.31, 6.39, 43.73], [-4.5, 6.42, 43.73], [-1.4, 2.84, 43.71], [-7.47, 4.6, 43.72], [-7.46, 1.07, 43.72], [-8.1, 2.87, 43.72], [-6.83, 6.41, 43.72], [-9.37, 5.2, 43.13], [-5.56, 1.68, 43.11], [-3.55, 3.51, 42.63], [-2.34, 7.05, 42.63], [-6.87, 4.45, 41.85], [-8.08, 0.9, 41.85], [-1.04, 2.76, 41.36], [-4.85, 6.28, 41.37], [-2.31, 5.08, 40.76], [-3.58, 1.55, 40.76], [-5.91, 1.56, 40.75], [-9.01, 5.14, 40.77], [-2.93, 3.39, 40.76], [-2.97, 6.91, 40.76], [-5.82, 5.09, 40.76], [-9.11, 1.56, 40.75], [-1.05, 0.37, 40.14], [-4.86, 3.89, 40.16], [-6.85, 5.74, 39.66], [-8.05, 2.19, 39.66], [-3.56, 6.63, 38.89], [-2.36, 3.12, 38.89], [-9.36, 4.95, 38.4], [-5.55, 1.43, 38.39], [-4.6, 0.23, 37.79], [-1.31, 3.76, 37.8], [-4.5, 3.78, 37.8], [-1.4, 0.2, 37.78], [-7.47, 1.96, 37.79], [-7.46, 5.49, 37.79], [-8.1, 0.23, 37.79], [-6.83, 3.77, 37.79], [-9.37, 2.56, 37.19], [-5.56, 6.1, 37.18], [-3.55, 0.87, 36.7], [-2.34, 4.41, 36.7], [-6.87, 1.77, 35.9], [-8.1, 5.28, 35.9], [-1.05, 0.08, 35.41], [-4.83, 3.58, 35.49], [-2.31, 2.43, 34.84], [-3.6, 5.96, 34.87], [-5.89, 5.88, 34.78], [-9.02, 2.53, 34.91], [-2.98, 0.62, 34.81], [-2.94, 4.14, 34.85], [-5.77, 2.4, 34.87], [-9.13, 5.93, 34.8], [-1.04, 4.72, 34.19], [-4.88, 1.22, 34.16], [-6.79, 3.16, 33.8], [-8.02, 6.46, 33.69], [-3.62, 4.05, 33.07], [-2.38, 0.49, 32.97], [-9.08, 2.2, 32.64], [-5.62, 5.8, 32.31], [-4.58, 4.61, 31.84], [-1.3, 1.16, 31.9], [-4.41, 1.02, 31.71], [-1.56, 4.44, 31.84], [-7.66, 6.41, 31.87], [-7.29, 2.87, 32.05], [-8.02, 4.51, 31.42], [-6.9, 1.06, 31.51], [-9.43, 6.95, 31.39], [-5.48, 3.27, 31.41], [-3.52, 5.07, 30.74], [-2.24, 2.06, 30.96], [-15.81, 2.41, 53.51], [-17.18, 5.93, 53.51], [-10.01, 1.04, 53.09], [-13.94, 4.57, 53.1], [-11.41, 3.39, 52.99], [-12.54, 6.91, 52.98], [-15.14, 0.03, 52.8], [-17.84, 3.56, 52.79], [-11.75, 1.54, 52.51], [-12.2, 5.07, 52.51], [-14.8, 3.24, 52.58], [-0.12, 6.77, 52.58], [-10.27, 5.69, 51.99], [-13.68, 2.16, 52.0], [-15.83, 3.91, 51.45], [-17.14, 0.38, 51.45], [-12.6, 4.89, 50.72], [-11.35, 1.38, 50.72], [-0.35, 3.22, 50.3], [-14.57, 6.74, 50.29], [-13.67, 5.55, 49.62], [-10.28, 2.03, 49.63], [-16.47, 0.28, 49.67], [-16.51, 3.81, 49.67], [-13.55, 2.02, 49.65], [-10.4, 5.53, 49.64], [-17.13, 5.51, 49.61], [-15.85, 1.98, 49.62], [-0.34, 0.82, 49.04], [-14.59, 4.35, 49.02], [-12.57, 6.14, 48.56], [-11.36, 2.63, 48.56], [-15.89, 0.03, 47.78], [-17.11, 3.54, 47.78], [-10.06, 5.39, 47.29], [-13.88, 1.86, 47.3], [-11.33, 0.66, 46.69], [-12.61, 4.18, 46.69], [-14.94, 4.2, 46.68], [-18.03, 0.72, 46.7], [-11.95, 6.02, 46.69], [-12.0, 2.49, 46.69], [-14.84, 0.67, 46.69], [-0.08, 4.2, 46.68], [-10.08, 3.01, 46.07], [-13.88, 6.53, 46.09], [-15.88, 1.32, 45.59], [-17.08, 4.83, 45.59], [-12.59, 2.21, 44.82], [-11.38, 5.76, 44.82], [-0.34, 0.53, 44.34], [-14.58, 4.07, 44.32], [-13.62, 2.87, 43.72], [-10.33, 6.39, 43.73], [-13.53, 6.42, 43.73], [-10.43, 2.84, 43.71], [-16.5, 4.6, 43.72], [-16.48, 1.07, 43.72], [-17.12, 2.87, 43.72], [-15.86, 6.41, 43.72], [-0.35, 5.2, 43.13], [-14.59, 1.68, 43.11], [-12.57, 3.51, 42.63], [-11.36, 7.05, 42.63], [-15.89, 4.45, 41.85], [-17.11, 0.9, 41.85], [-10.06, 2.76, 41.36], [-13.88, 6.28, 41.37], [-11.33, 5.08, 40.76], [-12.61, 1.55, 40.76], [-14.94, 1.56, 40.75], [-18.03, 5.14, 40.77], [-11.95, 3.39, 40.76], [-12.0, 6.91, 40.76], [-14.84, 5.09, 40.76], [-0.08, 1.56, 40.75], [-10.08, 0.37, 40.14], [-13.88, 3.89, 40.16], [-15.88, 5.74, 39.66], [-17.08, 2.19, 39.66], [-12.59, 6.63, 38.89], [-11.38, 3.12, 38.89], [-0.34, 4.95, 38.4], [-14.58, 1.43, 38.39], [-13.62, 0.23, 37.79], [-10.33, 3.76, 37.8], [-13.53, 3.78, 37.8], [-10.43, 0.2, 37.78], [-16.5, 1.96, 37.79], [-16.48, 5.49, 37.79], [-17.12, 0.23, 37.79], [-15.86, 3.77, 37.79], [-0.35, 2.56, 37.19], [-14.59, 6.1, 37.18], [-12.57, 0.87, 36.7], [-11.36, 4.41, 36.7], [-15.88, 1.75, 35.9], [-17.1, 5.3, 35.9], [-10.05, 0.11, 35.35], [-13.87, 3.6, 35.47], [-11.32, 2.46, 34.85], [-12.6, 5.99, 34.79], [-14.93, 6.0, 34.84], [-0.01, 2.42, 34.88], [-11.97, 0.68, 34.77], [-12.0, 4.18, 34.82], [-14.79, 2.39, 34.86], [-0.12, 5.91, 34.84], [-10.08, 4.76, 34.14], [-13.9, 1.21, 34.16], [-15.85, 3.07, 33.77], [-17.11, 6.51, 33.72], [-12.67, 3.99, 33.04], [-11.42, 0.65, 32.86], [-0.16, 2.2, 32.53], [-14.78, 5.75, 32.46], [-13.7, 4.62, 31.91], [-10.25, 1.28, 31.88], [-13.5, 0.65, 31.69], [-10.63, 4.62, 31.8], [-16.76, 6.36, 31.91], [-16.32, 2.81, 32.01], [-17.08, 4.5, 31.43], [-15.95, 1.0, 31.51], [-0.45, 6.87, 31.4], [-14.55, 3.33, 31.31], [-12.69, 5.42, 30.94], [-10.92, 2.32, 30.85]], "largest_force_eV_per_A": 0.037}, "notes_on_the_results": {"warnings": ["The slab of K₂PtS₂ carries a field, by which its levels are put 0.15 eV higher at the interface than in its middle. The values are less sure for that."]}, "run_times": ["structure search with the learned potential PET-MAD and D3 (381 atoms): 1,533 s on 16 vCPUs (Intel Xeon).", "r²SCAN+rVV10 potentials and edges of a bulk crystal in our DFT code, 2 runs (5 to 32 atoms): 10 to 12 s each on 16 vCPUs (AMD EPYC, Intel Xeon).", "HSE06 band edges of a bulk crystal in our DFT code (5 atoms): 16 s on 16 vCPUs (Intel Xeon).", "HSE06 band edges of a bulk crystal in our DFT code (32 atoms): 13 s on 60 vCPUs (AMD EPYC).", "r²SCAN+rVV10 relaxation of a slab in our DFT code, 2 runs (381 atoms): 2,122 to 3,466 s each on 60 vCPUs (Intel Xeon).", "r²SCAN+rVV10 single point of a slab in our DFT code, 2 runs (381 atoms): 850 to 891 s each on 60 vCPUs (Intel Xeon).", "r²SCAN+rVV10 relaxation of a slab in our DFT code, 3 runs (125 to 256 atoms): 102 to 327 s each on 16 vCPUs (AMD EPYC, Intel Xeon).", "r²SCAN+rVV10 single point of a slab in our DFT code, 3 runs (125 to 256 atoms): 128 to 466 s each on 16 vCPUs (AMD EPYC, Intel Xeon).", "r²SCAN+rVV10 relaxation of a slab in our DFT code, with no result as it stopped with an error, 4 runs: 560 to 1,848 s each on 16 vCPUs (AMD EPYC)."]}